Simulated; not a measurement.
{"material": "P-3m1 La₂O₃(01-11) on P2₁/c TaON(100)", "family": "junctions of semiconductors and insulators", "design": {"substrate": "TaON", "film": "La2O3", "fit": 1}, "method": "One abrupt interface between two stoichiometric slabs in vacuum, at 0 K, with the film strained to the substrate. Indices are on the axes of each space group's standard setting. Each crystal was relaxed beforehand in r²SCAN+rVV10 in VASP. The learned potential PET-MAD ranked its faces and endings, and with D3 chose the arrangement, and but for magnetic metals and some other magnets set the film's thinning and inner displacements and each slab's far face, which DFT holds as they are. r²SCAN+rVV10 in our DFT code (PAW, 480 eV, dipole correction) relaxed up to 6 Å on each side of the interface, and the same atoms of each slab alone, for up to three pairs of endings. The values are those of the pair with the highest work of separation less the cost of its two cuts, which is the potential's less what the bare slabs gain in DFT. Band edges are those of the unstrained bulk crystals in HSE06, plus any spin–orbit shift from r²SCAN in VASP, lined up by the atoms' potentials in each slab's middle, and followed to the interface along any field there.", "check_against_measurements": {"summary": "The valence offsets were compared with published measurements on 103 pairs, whatever face was measured, and the conduction offsets on 40, many of them derived from measured gaps. They were 0.91 and 0.93 eV off (root mean square). Half of the valence offsets were within 0.38 eV, but 19 missed by over 1 eV, and the worst by 3.9 eV. Sorted afterwards, those with a face that is said to be made neutral by a partly filled plane, or with a warning of a field, did no better than predicting no change, and those with a gap of over 6 eV were about 1.2 eV off. The work and the dipole are unchecked. About a fifth of the library was added after this comparison: most of its magnets, ordered alloys and semimetals, every crystal of over 24 atoms, and those with Pr, Nd or a noble gas.", "properties": {"valence offset": {"bar": "missed, with a mean error in a change of 0.92 eV, against a bar of 0.35 and 1.76 for predicting no change", "least_change_taken_as_resolved": "0.95 eV"}, "conduction offset": {"bar": "missed, with a mean error in a change of 0.70 eV, against a bar of 0.35 and 1.42 for predicting no change", "least_change_taken_as_resolved": "0.95 eV"}}}, "warnings": ["Nothing tests how far the two crystals would react in time, or whether this interface could be grown. Other faces, endings or oxygen contents can give very different values."], "caution": "Some of these results are doubtful; see the notes after them.", "substrate": {"formula": "TaON", "space_group": "P2_1/c", "lattice_lengths_A": [4.957, 5.031, 5.174], "face": "(100)", "cells_in_the_ending": 1, "outer_planes_before_relaxing": "O₂, Ta₂ at 1.1 Å, N₂ at 1.9 Å, N₂ at 2.4 Å", "on_the_relaxed_bare_face": "each element's outermost atom lies at a depth of 0.0 Å for O, 1.1 Å for Ta and 1.7 Å for N", "hse06_gap_eV": 3.08, "r2scan_rvv10_gap_without_spin_orbit_coupling_eV": 2.31, "spin_orbit_coupling_included": true, "bare_ionisation_energy_eV": 7.83, "bare_electron_affinity_eV": 4.75}, "film": {"formula": "La2O3", "space_group": "P-3m1", "lattice_lengths_A": [3.924, 3.924, 6.077], "face": "(01-11)", "cells_in_the_ending": 1, "outer_planes_before_relaxing": "O, LaO at 0.8 Å, La at 1.2 Å, O at 1.9 Å", "on_the_relaxed_bare_face": "each element's outermost atom lies at a depth of 0.0 Å for O and 0.7 Å for La", "note": "The lattice lengths are the unstrained crystal's, and the bare levels the strained film's.", "hse06_gap_eV": 5.27, "r2scan_rvv10_gap_without_spin_orbit_coupling_eV": 4.18, "spin_orbit_coupling_included": true, "bare_ionisation_energy_eV": 6.16, "bare_electron_affinity_eV": 0.88}, "fit": "3 cells of La₂O₃(01-11) on 3 of TaON(100), with [1-213] along [011], in 78.1 Å² and 249 atoms; the film is strained by −0.2% and −4.6% in the plane and +4.4% along its normal", "values": {"valence_offset_eV": -0.41, "conduction_offset_eV": 1.78, "work_of_separation_J_per_m2": 1.85, "shortest_distance_across_A": 1.86, "interface_dipole_eV": -2.09, "alignment": "straddling (type I), with the lower conduction edge in TaON and the higher valence edge in TaON"}, "standard_errors": {}, "definitions": {"valence_offset_eV": "The film's valence edge less the substrate's.", "conduction_offset_eV": "The film's conduction edge less the substrate's.", "work_of_separation_J_per_m2": "The energy to part the interface into two relaxed slabs, with the film still strained.", "shortest_distance_across_A": "The shortest distance between an atom of the substrate and one of the film.", "interface_dipole_eV": "How far joining raises the film's levels against the substrate's, from where a common vacuum level puts them."}, "search": ["the learned potential PET-MAD, with D3's dispersion, relaxed 32 placings, and has a work of separation of 1.91 J/m² for this one", "TaON ends, before relaxing and in one cell of its face, in O₂, Ta₂ at 1.1 Å, N₂ at 1.9 Å, N₂ at 2.4 Å", "La₂O₃ ends, before relaxing and in one cell of its face, in O, LaO at 0.8 Å, La at 1.2 Å, O at 1.9 Å"], "other_endings": [], "bonding": "shortest distance across 1.86 Å (O–Ta, the film's atom first); contacts within 1.17 times their covalent radii and 0.7 Å of both atoms' shortest: O–Ta 3.8 per nm² at 1.86–2.00 Å, La–O 11.5 per nm² at 2.33–3.17 Å", "structure": {"cell_A": [[5.031, 5.174, 0.0], [-10.063, 5.174, 0.0], [0.0, 0.0, 53.76]], "symbols": "O O Ta Ta N N N N Ta Ta O O O O Ta Ta N N N N Ta Ta O O O O Ta Ta N N N N Ta Ta O O O O Ta Ta N N N N Ta Ta O O O O Ta Ta N N N N Ta Ta O O O O Ta Ta N N N N Ta Ta O O O O Ta Ta N N N N Ta Ta O O O O Ta Ta N N N N Ta Ta O O O O Ta Ta N N N N Ta Ta O O O O Ta Ta N N N N Ta Ta O O O O Ta Ta N N N N Ta Ta O O O O Ta Ta N N N N Ta Ta O O O La O La O O La O La O O La O La O O La O La O O La O La O O La O La O O La O La O O La O La O O La O La O O La O La O O La O La O O La O La O O La O La O O La O La O O La O La O O La O La O O La O La O O La O La O O La O La O O La O La O O La O La O", "substrate_atoms": 144, "positions_from_the_learned_potential_A": [[-3.86, 5.38, 6.67], [-3.68, 7.97, 6.67], [-4.67, 9.16, 7.82], [-2.87, 6.58, 7.81], [-1.26, 5.35, 8.4], [-1.25, 7.93, 8.41], [-3.74, 5.23, 9.16], [-3.81, 7.82, 9.16], [-0.28, 6.57, 9.77], [-7.27, 3.99, 9.77], [-5.91, 4.88, 10.9], [-1.64, 7.46, 10.9], [-4.17, 6.55, 11.55], [-3.37, 9.13, 11.55], [-4.81, 10.0, 12.65], [-2.74, 7.42, 12.65], [-1.29, 6.17, 13.39], [-6.26, 3.58, 13.39], [-3.74, 6.06, 13.94], [-3.81, 8.65, 13.94], [-0.22, 7.4, 14.68], [-7.32, 4.81, 14.68], [-0.86, 5.67, 15.8], [-1.65, 8.26, 15.8], [-4.17, 7.38, 16.42], [-8.41, 4.8, 16.42], [-4.81, 5.65, 17.54], [-2.74, 8.24, 17.54], [-1.29, 6.99, 18.27], [-6.26, 4.41, 18.27], [-3.74, 6.88, 18.83], [-3.81, 9.47, 18.83], [-5.26, 3.05, 19.56], [-2.29, 5.64, 19.56], [-0.85, 6.52, 20.67], [-6.68, 3.93, 20.7], [-4.14, 8.2, 21.35], [-3.38, 5.59, 21.32], [-4.77, 6.46, 22.44], [-2.73, 9.08, 22.46], [-1.27, 7.82, 23.08], [-1.19, 5.25, 23.06], [-3.74, 7.68, 23.83], [-8.93, 5.1, 23.69], [-5.28, 3.94, 24.52], [-2.14, 6.47, 24.33], [-0.9, 7.4, 25.55], [-7.04, 4.52, 25.25], [-8.89, 5.38, 6.67], [1.35, 2.8, 6.67], [0.36, 3.99, 7.82], [-7.91, 6.58, 7.81], [-6.3, 5.35, 8.4], [-6.28, 7.93, 8.41], [-8.77, 5.23, 9.16], [1.22, 2.64, 9.16], [-5.31, 6.57, 9.77], [2.79, 3.99, 9.77], [4.15, 4.88, 10.9], [-6.67, 7.46, 10.9], [0.86, 1.37, 11.55], [1.66, 3.96, 11.55], [0.22, 4.83, 12.65], [-7.77, 7.42, 12.65], [-6.32, 6.17, 13.39], [-6.26, 8.76, 13.39], [-8.77, 6.06, 13.94], [1.23, 3.47, 13.94], [-5.26, 7.4, 14.68], [2.74, 4.81, 14.68], [-5.9, 5.67, 15.8], [-6.68, 8.26, 15.8], [0.86, 2.21, 16.42], [1.65, 4.8, 16.42], [0.22, 0.48, 17.54], [2.29, 3.06, 17.54], [-6.32, 6.99, 18.27], [3.81, 4.41, 18.27], [1.29, 1.71, 18.83], [1.23, 4.3, 18.83], [-5.26, 8.22, 19.56], [-7.32, 5.64, 19.56], [-5.87, 6.5, 20.68], [3.36, 3.9, 20.68], [0.84, 3.02, 21.32], [-8.4, 5.63, 21.32], [0.22, 1.29, 22.43], [2.27, 3.86, 22.4], [-6.35, 7.8, 23.1], [-6.22, 5.27, 23.16], [1.28, 2.5, 23.74], [1.25, 5.14, 23.74], [-5.35, 8.96, 24.33], [-7.39, 6.4, 24.54], [-6.0, 7.4, 25.59], [3.64, 4.82, 25.62], [1.17, 5.38, 6.67], [-3.68, 2.8, 6.67], [-4.67, 3.99, 7.82], [2.16, 6.58, 7.81], [3.77, 5.35, 8.4], [-1.25, 2.76, 8.41], [1.29, 5.23, 9.16], [-3.81, 2.64, 9.16], [-0.28, 1.4, 9.77], [-2.24, 3.99, 9.77], [-0.88, 4.88, 10.9], [-1.64, 2.29, 10.9], [0.86, 6.55, 11.55], [-3.37, 3.96, 11.55], [-4.81, 4.83, 12.65], [-2.74, 2.24, 12.65], [-1.29, 1.0, 13.39], [-1.23, 3.58, 13.39], [1.29, 6.06, 13.94], [-3.81, 3.47, 13.94], [-0.22, 2.23, 14.68], [-2.29, 4.81, 14.68], [-0.86, 0.5, 15.8], [-1.65, 3.08, 15.8], [-4.17, 2.21, 16.42], [-3.38, 4.8, 16.42], [0.22, 5.65, 17.54], [-2.74, 3.06, 17.54], [-1.29, 1.82, 18.27], [-1.23, 4.41, 18.27], [1.29, 6.88, 18.83], [-3.81, 4.3, 18.83], [-0.22, 3.05, 19.56], [2.74, 5.64, 19.56], [-0.89, 1.33, 20.7], [-1.64, 3.91, 20.7], [-4.13, 3.02, 21.32], [1.65, 5.6, 21.31], [0.25, 6.51, 22.39], [-2.74, 3.89, 22.47], [-1.28, 2.63, 23.33], [3.76, 5.2, 23.1], [-3.78, 2.53, 23.77], [-3.74, 5.12, 23.74], [-0.17, 3.96, 24.49], [-2.31, 1.25, 24.42], [-2.03, 2.13, 26.09], [-1.58, 4.92, 25.56], [2.28, 6.39, 47.09], [-0.54, 1.41, 46.42], [-1.18, 3.94, 46.02], [1.34, 4.6, 45.92], [0.18, 6.48, 45.19], [-0.22, 1.76, 44.11], [-1.35, 3.68, 43.39], [1.23, 4.4, 43.27], [3.82, 5.09, 42.91], [-2.36, 1.81, 42.16], [-1.06, 4.08, 41.05], [1.16, 4.25, 40.25], [3.74, 4.96, 40.07], [-2.07, 2.21, 39.87], [0.14, 2.38, 39.08], [1.42, 4.66, 37.95], [3.63, 4.83, 37.16], [-2.17, 2.08, 36.97], [0.4, 2.79, 36.78], [-0.74, 4.68, 35.99], [3.9, 5.24, 34.86], [-2.27, 1.95, 34.06], [0.3, 2.66, 33.88], [-0.48, 5.09, 33.68], [1.74, 5.26, 32.89], [-1.97, 2.34, 31.76], [0.24, 2.5, 30.95], [-0.6, 4.89, 30.62], [2.05, 5.6, 30.56], [-0.76, 0.61, 29.79], [0.53, 2.76, 28.64], [-0.66, 4.76, 27.91], [-1.55, 7.11, 28.19], [-0.41, 0.91, 27.5], [0.62, 3.71, 26.15], [-4.43, 9.84, 47.09], [-7.24, 4.86, 46.42], [-7.89, 7.39, 46.02], [-5.37, 8.05, 45.92], [3.54, 4.76, 45.19], [-6.93, 5.21, 44.11], [-8.06, 7.13, 43.39], [-5.47, 7.85, 43.27], [-2.89, 8.54, 42.91], [-9.07, 5.26, 42.16], [-7.77, 7.53, 41.05], [-5.55, 7.7, 40.25], [-2.97, 8.41, 40.07], [-8.78, 5.66, 39.87], [-6.57, 5.83, 39.08], [-5.29, 8.11, 37.95], [-3.07, 8.28, 37.16], [-8.88, 5.53, 36.97], [-6.31, 6.24, 36.78], [2.62, 2.96, 35.99], [-2.81, 8.68, 34.86], [-8.98, 5.4, 34.06], [-6.41, 6.11, 33.88], [2.88, 3.36, 33.68], [-4.97, 8.71, 32.89], [-8.71, 5.78, 31.78], [-6.5, 6.0, 30.93], [2.8, 3.2, 30.93], [-4.67, 9.08, 30.55], [-7.46, 4.16, 29.9], [-6.26, 6.32, 28.5], [2.61, 3.14, 27.48], [1.81, 5.45, 28.11], [-7.22, 4.33, 27.55], [-8.34, 6.36, 26.34], [-1.07, 8.12, 47.09], [-3.89, 3.13, 46.42], [-4.53, 5.67, 46.02], [-2.01, 6.33, 45.92], [-3.17, 8.21, 45.19], [-3.58, 3.48, 44.11], [-4.7, 5.41, 43.39], [-2.12, 6.13, 43.27], [0.46, 6.82, 42.91], [-5.71, 3.54, 42.16], [-4.41, 5.81, 41.05], [-2.2, 5.98, 40.25], [0.38, 6.68, 40.07], [-5.43, 3.94, 39.87], [-3.21, 4.11, 39.08], [-1.94, 6.38, 37.95], [0.28, 6.55, 37.16], [-5.53, 3.81, 36.97], [-2.95, 4.51, 36.78], [-4.09, 6.41, 35.99], [0.54, 6.96, 34.86], [-5.63, 3.68, 34.06], [-3.05, 4.38, 33.88], [-3.83, 6.81, 33.68], [-1.61, 6.98, 32.89], [-5.3, 4.13, 31.79], [-3.12, 4.21, 30.9], [-3.94, 6.62, 30.43], [-1.33, 7.38, 30.58], [-4.14, 2.39, 29.85], [-2.91, 4.41, 28.49], [-4.06, 6.43, 27.86], [-4.53, 8.95, 27.91], [-3.99, 2.54, 27.52], [-4.72, 4.5, 26.33]], "relaxed_positions_A": [[-3.86, 5.38, 6.67], [-3.68, 7.97, 6.67], [-4.67, 9.16, 7.82], [-2.87, 6.58, 7.81], [-1.26, 5.35, 8.4], [-1.25, 7.93, 8.41], [-3.74, 5.23, 9.16], [-3.81, 7.82, 9.16], [-0.28, 6.57, 9.77], [-7.27, 3.99, 9.77], [-5.91, 4.88, 10.9], [-1.64, 7.46, 10.9], [-4.17, 6.55, 11.55], [-3.37, 9.13, 11.55], [-4.81, 10.0, 12.65], [-2.74, 7.42, 12.65], [-1.29, 6.17, 13.39], [-6.26, 3.58, 13.39], [-3.74, 6.06, 13.94], [-3.81, 8.65, 13.94], [-0.22, 7.4, 14.68], [-7.32, 4.81, 14.68], [-0.86, 5.67, 15.8], [-1.65, 8.26, 15.8], [-4.17, 7.38, 16.42], [-8.41, 4.8, 16.42], [-4.81, 5.65, 17.54], [-2.74, 8.24, 17.54], [-1.29, 6.99, 18.27], [-6.26, 4.41, 18.27], [-3.74, 6.88, 18.83], [-3.81, 9.47, 18.83], [-5.26, 3.05, 19.56], [-2.29, 5.64, 19.56], [-0.85, 6.51, 20.66], [-6.67, 3.92, 20.69], [-4.15, 8.21, 21.35], [-3.37, 5.6, 21.3], [-4.78, 6.46, 22.44], [-2.73, 9.08, 22.46], [-1.28, 7.81, 23.05], [-1.19, 5.23, 23.05], [-3.74, 7.69, 23.86], [-8.93, 5.11, 23.68], [-5.27, 3.95, 24.52], [-2.13, 6.48, 24.33], [-0.88, 7.38, 25.53], [-7.04, 4.5, 25.24], [-8.89, 5.38, 6.67], [1.35, 2.8, 6.67], [0.36, 3.99, 7.82], [-7.91, 6.58, 7.81], [-6.3, 5.35, 8.4], [-6.28, 7.93, 8.41], [-8.77, 5.23, 9.16], [1.22, 2.64, 9.16], [-5.31, 6.57, 9.77], [2.79, 3.99, 9.77], [4.15, 4.88, 10.9], [-6.67, 7.46, 10.9], [0.86, 1.37, 11.55], [1.66, 3.96, 11.55], [0.22, 4.83, 12.65], [-7.77, 7.42, 12.65], [-6.32, 6.17, 13.39], [-6.26, 8.76, 13.39], [-8.77, 6.06, 13.94], [1.23, 3.47, 13.94], [-5.26, 7.4, 14.68], [2.74, 4.81, 14.68], [-5.9, 5.67, 15.8], [-6.68, 8.26, 15.8], [0.86, 2.21, 16.42], [1.65, 4.8, 16.42], [0.22, 0.48, 17.54], [2.29, 3.06, 17.54], [-6.32, 6.99, 18.27], [3.81, 4.41, 18.27], [1.29, 1.71, 18.83], [1.23, 4.3, 18.83], [-5.26, 8.22, 19.56], [-7.32, 5.64, 19.56], [-5.87, 6.49, 20.68], [3.36, 3.89, 20.67], [0.84, 3.02, 21.31], [-8.4, 5.63, 21.31], [0.22, 1.29, 22.43], [2.27, 3.86, 22.41], [-6.36, 7.79, 23.1], [-6.22, 5.26, 23.15], [1.27, 2.52, 23.74], [1.24, 5.15, 23.75], [-5.35, 8.96, 24.32], [-7.4, 6.4, 24.56], [-6.0, 7.4, 25.59], [3.65, 4.84, 25.59], [1.17, 5.38, 6.67], [-3.68, 2.8, 6.67], [-4.67, 3.99, 7.82], [2.16, 6.58, 7.81], [3.77, 5.35, 8.4], [-1.25, 2.76, 8.41], [1.29, 5.23, 9.16], [-3.81, 2.64, 9.16], [-0.28, 1.4, 9.77], [-2.24, 3.99, 9.77], [-0.88, 4.88, 10.9], [-1.64, 2.29, 10.9], [0.86, 6.55, 11.55], [-3.37, 3.96, 11.55], [-4.81, 4.83, 12.65], [-2.74, 2.24, 12.65], [-1.29, 1.0, 13.39], [-1.23, 3.58, 13.39], [1.29, 6.06, 13.94], [-3.81, 3.47, 13.94], [-0.22, 2.23, 14.68], [-2.29, 4.81, 14.68], [-0.86, 0.5, 15.8], [-1.65, 3.08, 15.8], [-4.17, 2.21, 16.42], [-3.38, 4.8, 16.42], [0.22, 5.65, 17.54], [-2.74, 3.06, 17.54], [-1.29, 1.82, 18.27], [-1.23, 4.41, 18.27], [1.29, 6.88, 18.83], [-3.81, 4.3, 18.83], [-0.22, 3.05, 19.56], [2.74, 5.64, 19.56], [-0.88, 1.32, 20.69], [-1.64, 3.9, 20.7], [-4.13, 3.03, 21.3], [1.64, 5.6, 21.3], [0.24, 6.5, 22.39], [-2.74, 3.88, 22.46], [-1.28, 2.62, 23.32], [3.76, 5.2, 23.08], [-3.78, 2.54, 23.76], [-3.75, 5.13, 23.72], [-0.18, 3.95, 24.49], [-2.31, 1.26, 24.41], [-2.02, 2.15, 26.06], [-1.59, 4.93, 25.54], [2.27, 6.35, 47.12], [-0.55, 1.36, 46.45], [-1.2, 3.9, 46.05], [1.32, 4.56, 45.95], [0.16, 6.44, 45.21], [-0.24, 1.71, 44.14], [-1.37, 3.64, 43.42], [1.22, 4.36, 43.3], [3.8, 5.05, 42.94], [-2.38, 1.77, 42.19], [-1.07, 4.04, 41.08], [1.14, 4.21, 40.28], [3.72, 4.91, 40.1], [-2.09, 2.17, 39.9], [0.13, 2.34, 39.11], [1.4, 4.61, 37.98], [3.62, 4.78, 37.19], [-2.19, 2.04, 37.0], [0.38, 2.74, 36.8], [-0.75, 4.64, 36.01], [3.88, 5.19, 34.89], [-2.29, 1.91, 34.09], [0.28, 2.61, 33.9], [-0.49, 5.04, 33.71], [1.72, 5.21, 32.92], [-1.97, 2.35, 31.78], [0.25, 2.5, 30.98], [-0.59, 4.9, 30.6], [2.06, 5.61, 30.58], [-0.75, 0.63, 29.8], [0.53, 2.79, 28.64], [-0.64, 4.78, 27.93], [-1.53, 7.14, 28.18], [-0.42, 0.93, 27.52], [0.64, 3.74, 26.15], [-4.44, 9.8, 47.12], [-7.26, 4.81, 46.45], [-7.9, 7.35, 46.05], [-5.38, 8.01, 45.95], [3.52, 4.71, 45.21], [-6.95, 5.16, 44.14], [-8.08, 7.09, 43.42], [-5.49, 7.8, 43.3], [-2.91, 8.5, 42.94], [-9.09, 5.22, 42.19], [-7.78, 7.49, 41.08], [-5.57, 7.66, 40.28], [-2.99, 8.36, 40.1], [-8.8, 5.62, 39.9], [-6.58, 5.78, 39.11], [-5.31, 8.06, 37.98], [-3.09, 8.23, 37.19], [-8.9, 5.49, 37.0], [-6.32, 6.19, 36.8], [2.6, 2.91, 36.01], [-2.83, 8.64, 34.89], [-9.0, 5.36, 34.09], [-6.42, 6.06, 33.9], [2.86, 3.32, 33.71], [-4.98, 8.66, 32.92], [-8.7, 5.79, 31.8], [-6.49, 6.0, 30.95], [2.81, 3.21, 30.87], [-4.67, 9.09, 30.58], [-7.46, 4.17, 29.9], [-6.26, 6.34, 28.51], [2.63, 3.15, 27.52], [1.87, 5.48, 28.1], [-7.22, 4.36, 27.56], [-8.33, 6.37, 26.32], [-1.09, 8.07, 47.12], [-3.91, 3.09, 46.45], [-4.55, 5.62, 46.05], [-2.03, 6.28, 45.95], [-3.19, 8.16, 45.21], [-3.59, 3.44, 44.14], [-4.72, 5.36, 43.42], [-2.14, 6.08, 43.3], [0.45, 6.77, 42.94], [-5.73, 3.49, 42.19], [-4.43, 5.76, 41.08], [-2.21, 5.93, 40.28], [0.36, 6.64, 40.1], [-5.45, 3.89, 39.9], [-3.23, 4.06, 39.11], [-1.95, 6.34, 37.98], [0.26, 6.51, 37.19], [-5.55, 3.76, 37.0], [-2.97, 4.47, 36.8], [-4.11, 6.36, 36.01], [0.52, 6.91, 34.89], [-5.65, 3.63, 34.09], [-3.07, 4.34, 33.9], [-3.85, 6.77, 33.71], [-1.63, 6.94, 32.92], [-5.3, 4.14, 31.81], [-3.12, 4.21, 30.93], [-3.93, 6.62, 30.43], [-1.32, 7.39, 30.6], [-4.14, 2.39, 29.84], [-2.89, 4.42, 28.5], [-4.04, 6.45, 27.89], [-4.54, 8.97, 27.89], [-3.97, 2.55, 27.53], [-4.72, 4.51, 26.31]], "largest_force_eV_per_A": 0.039}, "notes_on_the_results": {"warnings": ["The joined cell has rearranged, moving an atom of O in TaON by 1.2 Å and an atom of O in La₂O₃ by 2.6 Å, and another search could end elsewhere.", "The crystals have begun to react or mix, and the values include that. These atoms have lost at least half of their shortest bonds to their own crystal, and are bonded to the other: 1 O of TaON (from Ta to La)."]}, "run_times": ["structure search with the learned potential PET-MAD and D3 (249 atoms): 557 s on 16 vCPUs (AMD EPYC).", "r²SCAN+rVV10 potentials and edges of a bulk crystal in our DFT code, 2 runs (5 to 12 atoms): 6 s each on 16 vCPUs (AMD EPYC).", "HSE06 band edges of a bulk crystal in our DFT code, 2 runs (5 to 12 atoms): 7 to 8 s each on 16 vCPUs (AMD EPYC).", "r²SCAN+rVV10 relaxation of a slab in our DFT code, 3 runs (105 to 249 atoms): 74 to 759 s each on 16 vCPUs (AMD EPYC).", "r²SCAN+rVV10 single point of a slab in our DFT code, 3 runs (105 to 249 atoms): 65 to 390 s each on 16 vCPUs (AMD EPYC)."]}